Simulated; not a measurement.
{"property": "how strain changes a point defect's energies", "host": "wurtzite ZnO", "formula": "ZnO", "defect": "S on a site of O paired with a vacancy of Zn", "symbol": "S_O–v_Zn", "method": "Plane-wave PAW DFT, in a supercell of 300 sites with one k-point at Γ, Gaussian smearing of 0.01 eV and no symmetry, at 0 K and without vibrations, dispersion or spin–orbit coupling. Each charge starts from its own lowest site, structure and spin, which a search of many sites, rebonded shapes and random moves had found in r²SCAN and HSE06, without strain and with an older build. HSE06 relaxed the atoms to 0.005 eV/Å without strain, and to 0.01 at each strain of the series. DD-r²SCAN and r²SCAN each moved the atoms again, without strain. Each method has its own lattice and elastic constants, and its cutoff's middle is 510 eV in HSE06, 570 eV in DD-r²SCAN and 570 eV in r²SCAN. DD-r²SCAN is a dielectric-dependent global hybrid on r²SCAN, whose 23.1% of exact exchange is the inverse of r²SCAN's optical permittivity. Each relaxed cell was searched for lower electronic states, with an open shell's net spin held. A strained one starts from the unstrained structure and magnetic order, so another form may come lower under strain. Dipoles come from the stress less the perfect supercell's, averaged over the defect's own symmetry. Charged formation energies have Kumagai and Oba's correction, with r²SCAN's static permittivity and its slope in the strain. Their dipoles take the band edge's own slope, in place of the program's estimated offset.", "known_error": "Against measurements, and as a share of their mean size, HSE06 missed the volumes of 12 dopants in Si, Ge, GaAs and diamond by 20% on average, the pressure shifts of 16 levels in Si, Ge, GaAs and InP by 19%, and the traceless dipoles of 6 defects in Si and diamond by 26%, with every clear sign right. Most of those levels' shifts are largely the band's own. No other host was checked, and so no oxide or nitride.", "definitions": "Strain and stress are positive in tension. The conventional cell's a lies along x and its b in the plane of x and y, and tensors are listed as xx, yy, zz, yz, xz and xy. The elastic dipole is minus the formation energy's slope in the strain, with the atoms' chemical potentials fixed. The relaxation volume is that energy's slope in the pressure, where 1 Å³ is 6.24 meV/GPa. It's the crystal's change of volume at a fixed number of sites. An atom's listed neighbours are only its nearest, and may leave out bonds that are over about a tenth longer. So these volumes and the series leave out the new site that a vacancy's atom may take elsewhere, which its formation volume and enthalpy would include. A charged defect's values depend on where its electrons go, and have the Fermi level tied to the valence band's top unless they name the conduction band. Where a strain splits either edge, dipoles and slopes take its mean, while the series takes the highest valence state and the lowest conduction one. Under biaxial strain the crystal is a film on the named plane with a free face, and under uniaxial stress a bar along the named direction with free sides, both by linear elasticity. Slopes are for the printed orientation under each equivalent plane or direction. The series takes at each sign the one that lowers the energy most, as if the defect could turn. Each charge is oriented and turned by itself, so the difference of two charges' printed slopes needn't be a level's. The values hold only for the printed form and its copies under the host's symmetry. Any form on an unlike site or along an unlike bond (basal instead of along c, or the reverse) wasn't strained, though it can lie close in energy and have slopes of the other sign.", "notes": ["By the search it can also take the charge +4, at which it wasn't strained."], "host_crystal": {"space_group": "P6_3mc", "a_b_c_Å": {"HSE06": [3.249, 3.249, 5.221], "DD-r²SCAN": [3.226, 3.226, 5.176], "r²SCAN": [3.236, 3.236, 5.211]}, "volume_per_atom_Å3": {"HSE06": 11.94, "DD-r²SCAN": 11.66, "r²SCAN": 11.81}, "bulk_modulus_GPa": {"HSE06": 145, "DD-r²SCAN": 158, "r²SCAN": 150}, "elastic_constants_in_HSE06_GPa": {"C11": 213, "C12": 121, "C13": 105, "C33": 219, "C44": 43, "C66": 46}, "band_gap_eV": {"HSE06": 2.52, "DD-r²SCAN": 3.41, "r²SCAN": 1.26}, "gap_under_pressure_meV_per_GPa": {"HSE06": 16.1, "DD-r²SCAN": 15.4, "r²SCAN": 10.3}, "dipole_to_add_per_unit_charge_for_the_conduction_band_in_HSE06_eV": [1.6, 1.6, 3.6, 0.0, 0.0, 0.0]}, "states": [{"charge": 1, "net_spin_μB": 1, "structure_in_HSE06": {"point_group_within_0.04_Å": "1", "in_words": "One S lies between the sites, with 1 O at 1.61 Å. A site of O, which in the perfect crystal has 4 neighbours at a mean 1.98 Å, is empty, with 2 Zn at 2.10 to 2.22 Å and 1 Zn at 2.42 Å from its middle. A site of Zn, which in the perfect crystal has 4 neighbours at a mean 1.98 Å, is empty, with 1 O at 1.67 Å, 1 O at 2.01 Å and 1 O at 2.24 Å from its middle. The host's other largest moves are O by 0.59 Å and Zn by 0.44 Å. The largest moments, in μB, are 0.45 on S, 0.25 on O and 0.11 on O.", "nearest_atoms_Å": ["S -0.28 -0.09 -0.02", "O -1.34 -1.26 -0.36", "O 0.11 -0.83 2.34", "Zn -1.62 1.87 0.43", "Zn 0.16 0.89 -2.51", "O 1.97 -1.98 -0.39", "Zn 2.14 2.10 0.47"]}, "Bader_charges_and_volumes_in_HSE06": "S +0.46 e and 19.8 Å³; the perfect host's O -1.31 e and 13.4 Å³; the perfect host's Zn +1.31 e and 10.4 Å³", "elastic_dipole_eV": {"HSE06": [10.9, 7.6, 7.4, 2.1, -1.3, -1.6], "DD-r²SCAN": [10.1, 6.2, 6.5, 2.2, -1.3, -1.7], "r²SCAN": [9.1, 6.3, 8.6, 1.9, -0.8, -1.3]}, "relaxation_volume_Å3": {"HSE06": 9.5, "DD-r²SCAN": 7.7, "r²SCAN": 8.6}, "relaxation_volume_with_the_Fermi_level_at_the_conduction_band_Å3": {"HSE06": 12.1, "DD-r²SCAN": 10.2, "r²SCAN": 10.2}, "slopes_of_the_formation_energy": {"meV_per_%_of_biaxial_strain": {"(0 0 1)": {"HSE06": -114, "DD-r²SCAN": -96, "r²SCAN": -67}}, "meV_per_%_of_strain_under_uniaxial_stress": {"[1 0 0]": {"HSE06": -56, "DD-r²SCAN": -54, "r²SCAN": -38}, "[1 1 0]": {"HSE06": -1, "DD-r²SCAN": 10, "r²SCAN": 10}, "[0 1 0]": {"HSE06": -40, "DD-r²SCAN": -34, "r²SCAN": -24}}}}, {"charge": 0, "net_spin_μB": 0, "structure_in_HSE06": {"point_group_within_0.1_Å": "m", "in_words": "One S lies between the sites, with 1 O at 1.72 Å and 2 Zn at 2.38 Å. A site of O, which in the perfect crystal has 4 neighbours at a mean 1.98 Å, is empty, with 2 Zn at 2.03 Å and 1 Zn at 2.46 Å from its middle. A site of Zn, which in the perfect crystal has 4 neighbours at a mean 1.98 Å, is empty, with 1 O at 1.72 Å and 2 O at 2.29 Å from its middle. The host's other largest moves are Zn by 0.48 Å, O by 0.45 Å, O by 0.32 Å and O by 0.32 Å.", "nearest_atoms_Å": ["S 0.00 0.06 0.28", "O 0.00 -0.63 1.86", "Zn 1.68 1.75 0.33", "Zn -1.68 1.75 0.33", "O -1.88 -2.08 -0.51", "O 1.88 -2.08 -0.51", "Zn 0.00 0.82 -2.90"]}, "Bader_charges_and_volumes_in_HSE06": "S +0.01 e and 21.1 Å³", "elastic_dipole_eV": {"HSE06": [6.4, 4.2, 2.6, 5.5, 0.0, 0.0], "DD-r²SCAN": [6.0, 4.0, 1.2, 5.4, 0.0, 0.0], "r²SCAN": [4.9, 3.2, 0.4, 5.0, 0.0, 0.0]}, "relaxation_volume_Å3": {"HSE06": 4.8, "DD-r²SCAN": 3.7, "r²SCAN": 3.0}, "slopes_of_the_formation_energy": {"meV_per_%_of_biaxial_strain": {"(0 0 1)": {"HSE06": -81, "DD-r²SCAN": -88, "r²SCAN": -77}}, "meV_per_%_of_strain_under_uniaxial_stress": {"[1 0 0]": {"HSE06": -39, "DD-r²SCAN": -38, "r²SCAN": -33}, "[1 1 0], [0 1 0]": {"HSE06": -15, "DD-r²SCAN": -17, "r²SCAN": -14}}}}, {"charge": -2, "net_spin_μB": 0, "structure_in_HSE06": {"point_group_within_0.1_Å": "m", "in_words": "One S has 3 Zn at 2.24 to 2.26 Å, and lies 0.49 Å from a site of O, which in the perfect crystal has 4 neighbours at a mean 1.98 Å. A site of Zn, which in the perfect crystal has 4 neighbours at a mean 1.98 Å, is empty, with 1 S at 1.49 Å, 2 O at 2.33 Å and 1 O at 2.57 Å from its middle. The host's other largest moves are O by 0.58 Å, O by 0.35 Å and O by 0.35 Å.", "nearest_atoms_Å": ["S 0.00 0.71 -0.23", "Zn 1.69 2.10 0.26", "Zn -1.69 2.10 0.26", "Zn 0.00 1.10 -2.46", "O -1.90 -1.82 -0.53", "O 1.90 -1.82 -0.53", "O 0.00 -0.71 2.79"]}, "Bader_charges_and_volumes_in_HSE06": "S -0.94 e and 25.2 Å³", "elastic_dipole_eV": {"HSE06": [7.3, 7.0, 7.1, 1.0, 0.0, 0.0], "DD-r²SCAN": [7.2, 7.2, 6.7, 0.9, 0.0, 0.0], "r²SCAN": [5.5, 5.5, 5.1, 0.8, 0.0, 0.0]}, "relaxation_volume_Å3": {"HSE06": 7.9, "DD-r²SCAN": 7.1, "r²SCAN": 5.7}, "relaxation_volume_with_the_Fermi_level_at_the_conduction_band_Å3": {"HSE06": 2.7, "DD-r²SCAN": 2.2, "r²SCAN": 2.4}, "slopes_of_the_formation_energy": {"meV_per_%_of_biaxial_strain": {"(0 0 1)": {"HSE06": -75, "DD-r²SCAN": -74, "r²SCAN": -58}}, "meV_per_%_of_strain_under_uniaxial_stress": {"[1 0 0]": {"HSE06": -24, "DD-r²SCAN": -21, "r²SCAN": -16}, "[1 1 0], [0 1 0]": {"HSE06": -20, "DD-r²SCAN": -20, "r²SCAN": -15}}}}], "levels": [{"transition": "(+1/0)", "above_the_valence_band_eV": {"HSE06": 1.11, "DD-r²SCAN": 1.44, "r²SCAN": 0.28}, "growth_of_its_distance_from_the_valence_band_meV_per_GPa": {"HSE06": -29, "DD-r²SCAN": -25, "r²SCAN": -35}, "growth_of_its_distance_from_the_conduction_band_meV_per_GPa": {"HSE06": 45, "DD-r²SCAN": 40, "r²SCAN": 45}}, {"transition": "(0/-2)", "above_the_valence_band_eV": {"HSE06": 1.71, "DD-r²SCAN": 2.06, "r²SCAN": 0.71}, "growth_of_its_distance_from_the_valence_band_meV_per_GPa": {"HSE06": 10, "DD-r²SCAN": 11, "r²SCAN": 9}, "growth_of_its_distance_from_the_conduction_band_meV_per_GPa": {"HSE06": 7, "DD-r²SCAN": 5, "r²SCAN": 2}}], "agreement_of_the_methods": "Each of the defect's volumes and slopes has 3 methods. Of the 19 that aren't close to zero, they differ on the sign of 1 (the uniaxial slope for the charge +1 on [1 1 0]), and their range is a median 25% of the largest size. They agree on the order of the charges' volumes.", "series_in_HSE06": {"hydrostatic_pressure": {"volume_change_%": [-1.5, 0.0, 1.5], "pressure_GPa": [2.25, 0.0, -2.1], "band_gap_eV": [2.559, 2.524, 2.489], "charge_+1": {"change_in_formation_energy_meV": [116, 0, -143], "the_same_at_the_conduction_band_meV": [151, 0, -178], "mean_distance_from_S_to_its_1_nearest_O_Å": [1.624, 1.615, 1.604], "mean_distance_from_an_empty_site_of_Zn_to_its_neighbours_less_any_that_has_left_its_site_Å": [1.941, 1.974, 2.008]}, "charge_0": {"change_in_formation_energy_meV": [55, 0, -75], "mean_distance_from_S_to_its_1_nearest_O_Å": [1.721, 1.722, 1.723], "mean_distance_from_an_empty_site_of_Zn_to_its_neighbours_less_any_that_has_left_its_site_Å": [2.062, 2.102, 2.139]}, "charge_-2": {"change_in_formation_energy_meV": [97, 0, -112], "mean_distance_from_S_to_its_3_nearest_Zn_Å": [2.243, 2.25, 2.256], "mean_distance_from_an_empty_site_of_Zn_to_its_neighbours_Å": [2.142, 2.176, 2.21]}, "(+1/0)_above_the_valence_band_eV": [1.053, 1.114, 1.182], "(0/-2)_above_the_valence_band_eV": [1.728, 1.707, 1.689]}, "biaxial_strain_on_(0 0 1)": {"strain_%": [-2.0, -1.0, 0.0, 1.0, 2.0], "stress_GPa": [-4.88, -2.39, 0.0, 2.27, 4.43], "volume_change_per_unit_strain": 1.04, "band_gap_eV": [2.508, 2.519, 2.524, 2.523, 2.516], "rise_of_the_valence_top_beyond_its_mean_slope_meV": [2, 1, 0, 1, 3], "charge_+1": {"change_in_formation_energy_meV": [171, 100, 0, -128, -282], "the_same_at_the_conduction_band_meV": [155, 95, 0, -130, -290], "mean_distance_from_S_to_its_1_nearest_O_Å": [1.63, 1.622, 1.615, 1.61, 1.605], "mean_distance_from_an_empty_site_of_Zn_to_its_neighbours_less_any_that_has_left_its_site_Å": [1.94, 1.957, 1.974, 1.994, 2.017]}, "charge_0": {"change_in_formation_energy_meV": [123, 72, 0, -91, -202], "mean_distance_from_S_to_its_1_nearest_O_Å": [1.719, 1.721, 1.722, 1.722, 1.72], "mean_distance_from_an_empty_site_of_Zn_to_its_neighbours_less_any_that_has_left_its_site_Å": [2.103, 2.1, 2.102, 2.105, 2.115]}, "charge_-2": {"change_in_formation_energy_meV": [112, 66, 0, -83, -184], "mean_distance_from_S_to_its_3_nearest_Zn_Å": [2.236, 2.243, 2.25, 2.256, 2.263], "mean_distance_from_an_empty_site_of_Zn_to_its_neighbours_Å": [2.127, 2.155, 2.176, 2.197, 2.218]}, "(+1/0)_above_the_valence_band_eV": [1.066, 1.085, 1.114, 1.152, 1.195], "(0/-2)_above_the_valence_band_eV": [1.701, 1.704, 1.707, 1.711, 1.716]}, "uniaxial_stress_along_[1 0 0]_unless_another_is_named": {"strain_%": [-1.0, 0.0, 1.0], "stress_GPa": [-1.33, 0.0, 1.3], "volume_change_per_unit_strain": 0.29, "band_gap_eV": [2.506, 2.524, 2.507], "rise_of_the_valence_top_beyond_its_mean_slope_meV": [17, 0, 16], "charge_+1": {"direction": ["[1 1 0]", null, "[1 0 0]"], "change_in_formation_energy_meV": [14, 0, -43], "the_same_at_the_conduction_band_meV": [-4, 0, -60], "mean_distance_from_S_to_its_1_nearest_O_Å": [1.62, 1.615, 1.618], "mean_distance_from_an_empty_site_of_Zn_to_its_neighbours_less_any_that_has_left_its_site_Å": [1.973, 1.974, 1.989]}, "charge_0": {"direction": ["[1 1 0]", null, "[1 0 0]"], "change_in_formation_energy_meV": [13, 0, -42], "mean_distance_from_S_to_its_1_nearest_O_Å": [1.722, 1.722, 1.722], "mean_distance_from_an_empty_site_of_Zn_to_its_neighbours_less_any_that_has_left_its_site_Å": [2.101, 2.102, 2.104]}, "charge_-2": {"direction": ["[1 1 0]", null, "[1 0 0]"], "change_in_formation_energy_meV": [-17, 0, -59], "mean_distance_from_S_to_its_3_nearest_Zn_Å": [2.248, 2.25, 2.251], "mean_distance_from_an_empty_site_of_Zn_to_its_neighbours_Å": [2.172, 2.176, 2.184]}, "(+1/0)_above_the_valence_band_eV": [1.113, 1.114, 1.115], "(0/-2)_above_the_valence_band_eV": [1.692, 1.707, 1.699]}}, "run_times": ["HSE06 relaxation and search for lower states of the perfect supercell, in the DFT code (300 atoms): 42 s on one H200.", "HSE06 relaxation and search for lower states, in the DFT code, 3 runs (299 atoms): 51 to 65 s each on one H100.", "HSE06 relaxations and searches for lower states under strain of the perfect supercell, in the DFT code, 4 runs (300 atoms): 83 to 149 s each on one H200.", "HSE06 relaxations and searches for lower states under strain, in the DFT code, 3 runs (299 atoms): 360 to 435 s each on one H100.", "DD-r²SCAN relaxation and search for lower states of the perfect supercell, in the DFT code (300 atoms): 66 s on one H200.", "DD-r²SCAN relaxation and search for lower states, in the DFT code, 3 runs (299 atoms): 72 to 86 s each on one H100.", "r²SCAN relaxation and search for lower states of the perfect supercell, in the DFT code (300 atoms): 86 s on 32 vCPUs (AMD EPYC).", "r²SCAN relaxation and search for lower states, in the DFT code, 3 runs (299 atoms): 143 to 520 s each on 32 vCPUs (AMD EPYC 9755)."]}